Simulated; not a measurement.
{"material": "Pnma MoO₃(100) on Fddd RuAl₂(001)", "family": "junctions of semiconductors and insulators", "design": {"substrate": "RuAl2", "film": "MoO3", "fit": 1}, "method": "One abrupt interface between two stoichiometric slabs in vacuum, at 0 K, with the film strained to the substrate. Indices are on the axes of each space group's standard setting. Each crystal was relaxed beforehand in r²SCAN+rVV10 in VASP. The learned potential PET-MAD ranked its faces and endings, and with D3 chose the arrangement, and but for magnetic metals and some other magnets set the film's thinning and inner displacements and each slab's far face, which DFT holds as they are. r²SCAN+rVV10 in our DFT code (PAW, 480 eV, dipole correction) relaxed up to 6 Å on each side of the interface, and the same atoms of each slab alone, for up to three pairs of endings. The values are those of the pair with the highest work of separation less the cost of its two cuts, which is the potential's less what the bare slabs gain in DFT. Band edges are those of the unstrained bulk crystals in HSE06, plus any spin–orbit shift from r²SCAN in VASP, lined up by the atoms' potentials in each slab's middle, and followed to the interface along any field there.", "check_against_measurements": {"summary": "The valence offsets were compared with published measurements on 103 pairs, whatever face was measured, and the conduction offsets on 40, many of them derived from measured gaps. They were 0.91 and 0.93 eV off (root mean square). Half of the valence offsets were within 0.38 eV, but 19 missed by over 1 eV, and the worst by 3.9 eV. Sorted afterwards, those with a face that is said to be made neutral by a partly filled plane, or with a warning of a field, did no better than predicting no change, and those with a gap of over 6 eV were about 1.2 eV off. The work and the dipole are unchecked. About a fifth of the library was added after this comparison: most of its magnets, ordered alloys and semimetals, every crystal of over 24 atoms, and those with Pr, Nd or a noble gas.", "properties": {"valence offset": {"bar": "missed, with a mean error in a change of 0.92 eV, against a bar of 0.35 and 1.76 for predicting no change", "least_change_taken_as_resolved": "0.95 eV"}, "conduction offset": {"bar": "missed, with a mean error in a change of 0.70 eV, against a bar of 0.35 and 1.42 for predicting no change", "least_change_taken_as_resolved": "0.95 eV"}}}, "warnings": ["Nothing tests how far the two crystals would react in time, or whether this interface could be grown. Other faces, endings or oxygen contents can give very different values."], "caution": "Some of these results are doubtful; see the notes after them.", "substrate": {"formula": "RuAl2", "space_group": "Fddd", "lattice_lengths_A": [4.699, 7.963, 8.772], "face": "(001)", "cells_in_the_ending": 1, "outer_planes_before_relaxing": "RuAl₂, RuAl₂ at 2.2 Å", "on_the_relaxed_bare_face": "each element's outermost atom lies at a depth of 0.0 Å for Al and 0.1 Å for Ru", "hse06_gap_eV": 0.59, "r2scan_rvv10_gap_without_spin_orbit_coupling_eV": 0.18, "spin_orbit_coupling_included": true, "bare_ionisation_energy_eV": 4.35, "bare_electron_affinity_eV": 3.76}, "film": {"formula": "MoO3", "space_group": "Pnma", "lattice_lengths_A": [13.616, 3.687, 3.901], "face": "(100)", "cells_in_the_ending": 1, "outer_planes_before_relaxing": "O, MoO at 1.8 Å, O at 2.2 Å", "on_the_relaxed_bare_face": "each element's outermost atom lies at a depth of 0.0 Å for O and 1.7 Å for Mo", "note": "The lattice lengths are the unstrained crystal's, and the bare levels the strained film's.", "hse06_gap_eV": 3.2, "r2scan_rvv10_gap_without_spin_orbit_coupling_eV": 2.25, "spin_orbit_coupling_included": true, "bare_ionisation_energy_eV": 9.61, "bare_electron_affinity_eV": 6.41}, "fit": "4 cells of MoO₃(100) on 3 of RuAl₂(001), with [001] along [010], in 56.1 Å² and 195 atoms; the film is strained by +2.1% and −4.4% in the plane and +2.9% along its normal", "values": {"valence_offset_eV": -3.4, "conduction_offset_eV": -0.79, "work_of_separation_J_per_m2": 1.17, "shortest_distance_across_A": 1.8, "interface_dipole_eV": 1.86, "alignment": "a broken gap (type III), with the lower conduction edge in MoO₃ and the higher valence edge in RuAl₂"}, "standard_errors": {"valence_offset_eV": 0.2, "conduction_offset_eV": 0.2, "interface_dipole_eV": 0.2}, "definitions": {"valence_offset_eV": "The film's valence edge less the substrate's.", "conduction_offset_eV": "The film's conduction edge less the substrate's.", "work_of_separation_J_per_m2": "The energy to part the interface into two relaxed slabs, with the film still strained.", "shortest_distance_across_A": "The shortest distance between an atom of the substrate and one of the film.", "interface_dipole_eV": "How far joining raises the film's levels against the substrate's, from where a common vacuum level puts them.", "standard_errors": "Rough allowances for tied endings, a field in a slab, charge in r²SCAN's bands or a semimetal's gap on the k-mesh. They aren't statistical, and leave out the method's own error."}, "search": ["the learned potential PET-MAD, with D3's dispersion, relaxed 32 placings, and has a work of separation of 1.31 J/m² for this one", "RuAl₂ ends, before relaxing and in one cell of its face, in RuAl₂, RuAl₂ at 2.2 Å", "MoO₃ ends, before relaxing and in one cell of its face, in O, MoO at 1.8 Å, O at 2.2 Å"], "other_endings": [], "bonding": "shortest distance across 1.80 Å (O–Al, the film's atom first); contacts within 1.17 times their covalent radii and 0.7 Å of both atoms' shortest: O–Al 12.5 per nm² at 1.80–1.95 Å, O–Ru 5.3 per nm² at 2.22–2.33 Å", "structure": {"cell_A": [[6.857, 4.047, 0.0], [-7.011, 4.047, 0.0], [0.0, 0.0, 57.6]], "symbols": "Ru Al Al Ru Al Al Ru Al Al Ru Al Al Ru Al Al Ru Al Al Ru Al Al Ru Al Al Ru Al Al Ru Al Al Ru Al Al Ru Al Al Ru Al Al Ru Al Al Ru Al Al Ru Al Al Ru Al Al Ru Al Al Ru Al Al Ru Al Al Ru Al Al Ru Al Al Ru Al Al Ru Al Al Ru Al Al Ru Al Al Ru Al Al Ru Al Al Ru Al Al Ru Al Al Ru Al Al Ru Al Al Ru Al Al O Mo O O O O Mo O O Mo O O O O Mo O O Mo O O O O Mo O O Mo O O O O Mo O O Mo O O O O Mo O O Mo O O O O Mo O O Mo O O O O Mo O O Mo O O O O Mo O O Mo O O O O Mo O O Mo O O O O Mo O O Mo O O O O Mo O O Mo O O O O Mo O", "substrate_atoms": 99, "positions_from_the_learned_potential_A": [[-1.27, 6.07, 7.03], [1.1, 4.7, 6.83], [0.98, 7.43, 6.83], [-2.39, 4.04, 9.17], [-0.13, 5.37, 9.1], [-4.66, 2.72, 9.09], [-0.08, 4.04, 11.33], [-0.1, 6.76, 11.3], [2.18, 5.38, 11.3], [1.04, 6.07, 13.49], [-3.56, 3.36, 13.49], [-1.22, 4.74, 13.49], [-1.27, 6.07, 15.68], [1.09, 4.74, 15.68], [0.99, 7.4, 15.68], [-2.39, 4.05, 17.88], [-0.13, 5.38, 17.88], [-4.65, 2.72, 17.88], [-0.08, 4.05, 20.07], [-0.1, 6.76, 20.07], [2.18, 5.38, 20.07], [1.04, 6.07, 22.26], [-3.56, 3.36, 22.26], [-1.22, 4.74, 22.26], [-1.26, 6.07, 24.43], [1.1, 4.74, 24.44], [1.0, 7.4, 24.47], [-2.39, 4.07, 26.61], [-0.11, 5.4, 26.62], [-4.63, 2.73, 26.67], [-0.07, 4.12, 28.67], [-0.11, 6.77, 28.89], [2.21, 5.36, 28.91], [1.12, 2.02, 7.03], [-3.53, 4.7, 6.83], [3.36, 3.39, 6.83], [-0.16, 8.09, 9.17], [-4.75, 5.37, 9.1], [4.59, 2.72, 9.09], [-4.7, 4.04, 11.33], [2.29, 2.71, 11.3], [-2.45, 5.38, 11.3], [3.43, 2.02, 13.49], [5.69, 3.36, 13.49], [1.17, 0.69, 13.49], [1.12, 2.02, 15.68], [-3.53, 4.74, 15.68], [3.37, 3.36, 15.68], [0.0, 0.0, 17.88], [2.26, 1.33, 17.88], [4.6, 2.72, 17.88], [-4.7, 4.05, 20.07], [2.29, 2.72, 20.07], [-2.44, 5.38, 20.07], [3.43, 2.02, 22.26], [5.69, 3.36, 22.26], [1.17, 0.69, 22.26], [1.12, 2.02, 24.44], [-3.52, 4.74, 24.45], [3.37, 3.36, 24.44], [0.04, 0.02, 26.64], [-4.73, 5.39, 26.65], [-2.4, 6.77, 26.6], [-4.63, 4.08, 28.79], [2.2, 2.8, 28.84], [-2.31, 5.45, 28.85], [3.35, 6.07, 7.03], [5.72, 4.7, 6.83], [-1.26, 3.39, 6.83], [2.23, 4.04, 9.17], [4.49, 5.37, 9.1], [-0.04, 2.72, 9.09], [4.54, 4.04, 11.33], [-2.33, 2.71, 11.3], [-0.06, 1.33, 11.3], [-1.19, 2.02, 13.49], [1.06, 3.36, 13.49], [3.41, 4.74, 13.49], [3.35, 6.07, 15.68], [-1.14, 0.69, 15.68], [-1.25, 3.36, 15.68], [2.23, 4.05, 17.88], [4.49, 5.38, 17.88], [-0.02, 2.72, 17.88], [4.55, 4.05, 20.07], [-2.33, 2.72, 20.07], [-0.05, 1.33, 20.07], [-1.19, 2.02, 22.26], [1.06, 3.36, 22.26], [3.41, 4.74, 22.26], [-3.5, 2.03, 24.43], [-1.12, 0.69, 24.45], [-1.24, 3.35, 24.47], [2.23, 4.08, 26.59], [4.5, 5.4, 26.61], [-0.01, 2.69, 26.7], [4.55, 4.02, 28.6], [-2.39, 2.72, 28.83], [-0.05, 1.29, 29.1], [3.4, 3.03, 50.77], [3.56, 3.13, 49.12], [5.04, 4.0, 48.91], [2.35, 4.46, 48.5], [-0.13, 0.95, 46.61], [4.03, 5.45, 46.23], [-1.35, 2.28, 46.0], [-1.2, 2.36, 44.34], [4.84, 3.88, 43.69], [4.68, 3.78, 42.02], [-0.22, 0.86, 41.81], [4.11, 5.49, 41.41], [4.95, 3.94, 39.6], [2.42, 4.52, 39.21], [-2.48, 1.6, 39.0], [4.23, 5.53, 37.33], [3.41, 3.0, 36.68], [3.56, 3.11, 35.03], [5.06, 4.0, 34.81], [2.38, 4.49, 34.2], [-0.02, 1.05, 32.61], [4.1, 5.49, 32.1], [-1.26, 2.32, 32.18], [-1.09, 2.45, 30.18], [-0.03, 1.01, 50.77], [0.13, 1.1, 49.12], [1.62, 1.98, 48.91], [-1.08, 2.43, 48.5], [3.3, 2.97, 46.61], [0.6, 3.43, 46.23], [2.08, 4.3, 46.0], [2.23, 4.39, 44.34], [1.41, 1.86, 43.69], [1.25, 1.76, 42.02], [3.21, 2.88, 41.81], [0.68, 3.46, 41.41], [1.52, 1.92, 39.6], [-1.01, 2.5, 39.21], [0.95, 3.62, 39.0], [0.8, 3.51, 37.33], [-0.02, 0.98, 36.68], [0.14, 1.06, 35.02], [1.64, 1.96, 34.81], [-1.06, 2.42, 34.34], [3.46, 2.92, 32.58], [0.73, 3.41, 31.98], [2.22, 4.29, 32.08], [2.76, 4.04, 30.16], [1.61, 6.07, 50.77], [1.77, 6.16, 49.12], [-3.6, 2.99, 48.91], [0.55, 7.49, 48.5], [-1.92, 3.98, 46.61], [-4.62, 4.44, 46.23], [-3.14, 5.31, 46.0], [-2.99, 5.4, 44.34], [-3.81, 2.87, 43.69], [-3.97, 2.77, 42.02], [-2.01, 3.9, 41.81], [-4.54, 4.47, 41.41], [-3.7, 2.93, 39.6], [0.63, 7.56, 39.21], [-4.27, 4.63, 39.0], [-4.42, 4.52, 37.33], [1.62, 6.04, 36.68], [1.78, 6.13, 35.04], [-3.59, 2.97, 34.79], [0.56, 7.41, 34.26], [-1.73, 4.09, 32.61], [-4.61, 4.34, 32.42], [-3.15, 5.22, 32.2], [-3.18, 5.0, 30.36], [-1.82, 4.04, 50.77], [-1.66, 4.14, 49.12], [-0.18, 5.02, 48.91], [-2.87, 5.47, 48.5], [1.51, 6.01, 46.61], [-1.19, 6.46, 46.23], [0.29, 7.33, 46.0], [0.44, 7.42, 44.34], [-0.38, 4.89, 43.69], [-0.54, 4.79, 42.02], [1.41, 5.92, 41.81], [-1.11, 6.5, 41.41], [-0.27, 4.95, 39.6], [-2.8, 5.53, 39.21], [-0.84, 6.65, 39.0], [-0.99, 6.55, 37.33], [-1.81, 4.02, 36.68], [-1.62, 4.12, 35.04], [-0.11, 4.98, 34.82], [-2.82, 5.46, 34.4], [1.54, 5.98, 31.93], [-1.16, 6.5, 31.92], [0.31, 7.36, 32.15], [-6.43, 3.94, 30.21]], "relaxed_positions_A": [[-1.27, 6.07, 7.03], [1.1, 4.7, 6.83], [0.98, 7.43, 6.83], [-2.39, 4.04, 9.17], [-0.13, 5.37, 9.1], [-4.66, 2.72, 9.09], [-0.08, 4.04, 11.33], [-0.1, 6.76, 11.3], [2.18, 5.38, 11.3], [1.04, 6.07, 13.49], [-3.56, 3.36, 13.49], [-1.22, 4.74, 13.49], [-1.27, 6.07, 15.68], [1.09, 4.74, 15.68], [0.99, 7.4, 15.68], [-2.39, 4.05, 17.88], [-0.13, 5.38, 17.88], [-4.65, 2.72, 17.88], [-0.08, 4.05, 20.07], [-0.1, 6.76, 20.07], [2.18, 5.38, 20.07], [1.04, 6.07, 22.26], [-3.56, 3.36, 22.26], [-1.22, 4.74, 22.26], [-1.27, 6.08, 24.45], [1.1, 4.74, 24.44], [0.99, 7.4, 24.47], [-2.42, 4.06, 26.65], [-0.13, 5.39, 26.61], [-4.64, 2.7, 26.68], [-0.09, 4.12, 28.68], [-0.08, 6.74, 28.89], [2.17, 5.32, 28.97], [1.12, 2.02, 7.03], [-3.53, 4.7, 6.83], [3.36, 3.39, 6.83], [-0.16, 8.09, 9.17], [-4.75, 5.37, 9.1], [4.59, 2.72, 9.09], [-4.7, 4.04, 11.33], [2.29, 2.71, 11.3], [-2.45, 5.38, 11.3], [3.43, 2.02, 13.49], [5.69, 3.36, 13.49], [1.17, 0.69, 13.49], [1.12, 2.02, 15.68], [-3.53, 4.74, 15.68], [3.37, 3.36, 15.68], [0.0, 0.0, 17.88], [2.26, 1.33, 17.88], [4.6, 2.72, 17.88], [-4.7, 4.05, 20.07], [2.29, 2.72, 20.07], [-2.44, 5.38, 20.07], [3.43, 2.02, 22.26], [5.69, 3.36, 22.26], [1.17, 0.69, 22.26], [1.11, 2.02, 24.47], [-3.53, 4.74, 24.45], [3.37, 3.36, 24.44], [0.02, 0.01, 26.7], [-4.73, 5.37, 26.65], [-2.42, 6.77, 26.62], [-4.66, 4.08, 28.83], [2.13, 2.75, 28.83], [-2.31, 5.43, 28.84], [3.35, 6.07, 7.03], [5.72, 4.7, 6.83], [-1.26, 3.39, 6.83], [2.23, 4.04, 9.17], [4.49, 5.37, 9.1], [-0.04, 2.72, 9.09], [4.54, 4.04, 11.33], [-2.33, 2.71, 11.3], [-0.06, 1.33, 11.3], [-1.19, 2.02, 13.49], [1.06, 3.36, 13.49], [3.41, 4.74, 13.49], [3.35, 6.07, 15.68], [-1.14, 0.69, 15.68], [-1.25, 3.36, 15.68], [2.23, 4.05, 17.88], [4.49, 5.38, 17.88], [-0.02, 2.72, 17.88], [4.55, 4.05, 20.07], [-2.33, 2.72, 20.07], [-0.05, 1.33, 20.07], [-1.19, 2.02, 22.26], [1.06, 3.36, 22.26], [3.41, 4.74, 22.26], [-3.5, 2.02, 24.46], [-1.13, 0.69, 24.46], [-1.24, 3.35, 24.47], [2.24, 4.06, 26.63], [4.5, 5.38, 26.64], [-0.02, 2.69, 26.7], [4.52, 4.01, 28.74], [-2.43, 2.73, 28.84], [-0.05, 1.29, 29.04], [3.34, 2.94, 50.84], [3.5, 3.03, 49.18], [4.98, 3.91, 48.97], [2.29, 4.36, 48.56], [-0.19, 0.86, 46.68], [3.97, 5.36, 46.29], [-1.41, 2.18, 46.07], [-1.26, 2.27, 44.4], [4.77, 3.79, 43.75], [4.62, 3.68, 42.09], [-0.28, 0.77, 41.87], [4.05, 5.39, 41.48], [4.89, 3.85, 39.67], [2.36, 4.43, 39.28], [-2.54, 1.5, 39.06], [4.17, 5.44, 37.4], [3.35, 2.91, 36.75], [3.48, 3.01, 35.08], [4.99, 3.9, 34.89], [2.31, 4.42, 34.29], [-0.13, 0.96, 32.78], [4.06, 5.38, 32.14], [-1.23, 2.26, 32.13], [-1.19, 2.28, 30.18], [-0.09, 0.91, 50.84], [0.07, 1.01, 49.18], [1.56, 1.89, 48.97], [-1.14, 2.34, 48.56], [3.24, 2.88, 46.68], [0.54, 3.33, 46.29], [2.02, 4.21, 46.07], [2.17, 4.29, 44.4], [1.35, 1.76, 43.75], [1.19, 1.66, 42.09], [3.14, 2.79, 41.87], [0.62, 3.37, 41.48], [1.46, 1.82, 39.67], [-1.07, 2.4, 39.28], [0.89, 3.53, 39.06], [0.74, 3.42, 37.4], [-0.08, 0.89, 36.75], [0.06, 0.96, 35.08], [1.58, 1.85, 34.89], [-1.09, 2.35, 34.46], [3.35, 2.81, 32.8], [0.75, 3.35, 31.98], [2.3, 4.26, 32.08], [2.78, 3.89, 30.13], [1.54, 5.97, 50.84], [1.71, 6.07, 49.18], [-3.66, 2.9, 48.97], [0.49, 7.4, 48.56], [-1.98, 3.89, 46.68], [-4.68, 4.35, 46.29], [-3.2, 5.22, 46.07], [-3.05, 5.31, 44.4], [-3.87, 2.78, 43.75], [-4.03, 2.67, 42.09], [-2.08, 3.8, 41.87], [-4.6, 4.38, 41.48], [-3.76, 2.83, 39.67], [0.57, 7.46, 39.28], [-4.33, 4.54, 39.06], [-4.48, 4.43, 37.4], [1.55, 5.95, 36.75], [1.72, 6.04, 35.09], [-3.65, 2.9, 34.88], [0.53, 7.32, 34.3], [-1.86, 3.93, 32.72], [-4.67, 4.33, 32.34], [-3.14, 5.2, 32.19], [-3.19, 4.97, 30.34], [-1.88, 3.95, 50.84], [-1.72, 4.04, 49.18], [-0.24, 4.92, 48.97], [-2.94, 5.37, 48.56], [1.44, 5.91, 46.68], [-1.25, 6.37, 46.29], [0.23, 7.24, 46.07], [0.37, 7.33, 44.4], [-0.45, 4.8, 43.75], [-0.6, 4.7, 42.09], [1.35, 5.83, 41.87], [-1.17, 6.4, 41.48], [-0.33, 4.86, 39.67], [-2.86, 5.44, 39.28], [-0.9, 6.56, 39.06], [-1.05, 6.45, 37.4], [-1.87, 3.92, 36.75], [-1.68, 4.03, 35.1], [-0.18, 4.91, 34.9], [-2.86, 5.37, 34.46], [1.48, 5.91, 31.94], [-1.19, 6.43, 31.98], [0.32, 7.32, 32.15], [-6.53, 3.95, 30.21]], "largest_force_eV_per_A": 0.093}, "notes_on_the_results": {"warnings": ["The slab of RuAl₂ carries a field, by which its levels are put 0.18 eV lower at the interface than in its middle. The values are less sure for that.", "Alone, the slab of RuAl₂ has states deep in its gap, as a face that isn't fully reconstructed does. Its bare levels, the dipole and the work may therefore be far from a real surface's, and so may the line-up where the crystals hardly bond.", "In r²SCAN's narrower gaps the two crystals' bands overlap, so charge that passes between them may make the offsets too small."]}, "run_times": ["structure search with the learned potential PET-MAD and D3 (195 atoms): 419 s on 16 vCPUs (Intel Xeon).", "r²SCAN+rVV10 potentials and edges of a bulk crystal in our DFT code, 2 runs (6 to 16 atoms): 6 s each on 16 vCPUs (AMD EPYC).", "HSE06 band edges of a bulk crystal in our DFT code, 2 runs (6 to 16 atoms): 12 to 13 s each on 16 vCPUs (Intel Xeon).", "r²SCAN+rVV10 relaxation of a slab in our DFT code, 3 runs (96 to 195 atoms): 131 to 2,268 s each on 16 vCPUs (AMD EPYC, Intel Xeon).", "r²SCAN+rVV10 single point of a slab in our DFT code, 3 runs (96 to 195 atoms): 51 to 377 s each on 16 vCPUs (AMD EPYC, Intel Xeon)."]}